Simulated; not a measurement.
{"series": "Wet etching by HF with H₃O⁺, with 3 further water molecules: Si(OH)–NHSiH₃, with NHSiH₃ or OSiH₃ on the centre", "what_changes": "the number of OSiH₃ groups on the centre", "about": "These values are gathered from the members' own records, and the series may have further members that aren't given here. A pair of members is compared in the methods that have both. The methods disagree on it if two put it in opposite orders, each by more than any stated margin, and it's otherwise too close to tell if one is within that margin. Signs are counted likewise. A percentage is null where the mean size is within the margin. Agreement between methods doesn't show that they're right.", "quantities": [{"quantity": "the free-energy barrier at 25 °C, in kJ/mol, as the largest rise from the separate reactants, their complex or an intermediate", "methods_and_checks": ["Each cluster is a free molecule, whose name gives the bond that breaks after a dash, or as atoms 1 and 2 of its SMILES, and one step's rate isn't a film's etch rate. The functionals' values are def2-TZVPD single points by PySCF 2.15.1, in SMD water unless another continuum is named, on B3LYP-D4's structures, which a learned potential proposed, and with B3LYP-D4's vibrations. Any CCSD(T) is Psi4 1.11's DLPNO, with MP2's correction to the basis limit and ωB97M-V's solvation. The separate reactants are the cluster alone, and the etchant with its waters, each at 1 mol/L but for water, which is pure. Every method's barrier is along the path whose top is the lowest found by ωB97M-V, though it may start from a minimum beside that path, and every method's highest free energy is on that same path, which needn't be the lowest by the other methods. These calculations missed their check against measurements. ωB97M-V's barriers are 13 kJ/mol (17%) off on average for molecules in water, and order 49 of 53 clearly different pairs rightly, but its differences are about as far off as the measured ones are large. Against films' etch rates it's 27 kJ/mol (30%) off for Si, Ge and their compounds, and 44 (54%) too low for metals' oxides. It orders only 24 of 35 clear pairs of films rightly, and wrongly makes nitride faster than silica in dilute HF, and Ge slower than Si in H₂O₂.", "The etchant's parts start together, and the cost of bringing them together from a dilute bath is left out."], "members": [{"member": "Si(NHSiH₃)₂(OH)–NHSiH₃", "note": "Associative. Its zero leaves out the coming together of HF and H₃O⁺ from a dilute bath, whose free energy is +21 kJ/mol by ωB97M-V at 1 mol/L, from three waters round each.", "ωB97M-V": 28.3, "PBE0-D3(BJ)": 35.9, "r²SCAN-D4": 30.6, "LC-ωPBE-D3(BJ)": 32.8, "ωB97M-V in C-PCM": 26.5}, {"member": "Si(NHSiH₃)(OSiH₃)(OH)–NHSiH₃", "note": "Associative. Its zero leaves out the coming together of HF and H₃O⁺ from a dilute bath, whose free energy is +21 kJ/mol by ωB97M-V at 1 mol/L, from three waters round each.", "ωB97M-V": 26.6, "PBE0-D3(BJ)": 34.0, "r²SCAN-D4": 29.4, "LC-ωPBE-D3(BJ)": 32.6, "ωB97M-V in C-PCM": 21.1}, {"member": "Si(OSiH₃)₂(OH)–NHSiH₃", "note": "Associative. Its zero leaves out the coming together of HF and H₃O⁺ from a dilute bath, whose free energy is +21 kJ/mol by ωB97M-V at 1 mol/L, from three waters round each.", "ωB97M-V": 27.4, "PBE0-D3(BJ)": 35.0, "r²SCAN-D4": 29.6, "LC-ωPBE-D3(BJ)": 32.1, "ωB97M-V in C-PCM": 23.1}], "agreement": {"margin": 4.0, "all methods": {"on_each_member's_sign": {"agree": 3, "disagree": 0}, "on_each_pair's_order": {"agree": 0, "disagree": 0, "too_close_to_tell": 3}}, "PBE0-D3(BJ) against ωB97M-V": {"on_each_member's_sign": {"agree": 3, "disagree": 0}, "on_each_pair's_order": {"agree": 0, "disagree": 0, "too_close_to_tell": 3}, "mean_difference": 7.53, "mean_absolute_difference_as_percent_of_the_mean_size": 27.5, "mean_absolute_difference_in_changes_between_members_as_percent_of_their_mean_size": null}, "r²SCAN-D4 against ωB97M-V": {"on_each_member's_sign": {"agree": 3, "disagree": 0}, "on_each_pair's_order": {"agree": 0, "disagree": 0, "too_close_to_tell": 3}, "mean_difference": 2.43, "mean_absolute_difference_as_percent_of_the_mean_size": 8.9, "mean_absolute_difference_in_changes_between_members_as_percent_of_their_mean_size": null}, "LC-ωPBE-D3(BJ) against ωB97M-V": {"on_each_member's_sign": {"agree": 3, "disagree": 0}, "on_each_pair's_order": {"agree": 0, "disagree": 0, "too_close_to_tell": 3}, "mean_difference": 5.07, "mean_absolute_difference_as_percent_of_the_mean_size": 18.5, "mean_absolute_difference_in_changes_between_members_as_percent_of_their_mean_size": null}, "ωB97M-V in C-PCM against ωB97M-V": {"on_each_member's_sign": {"agree": 3, "disagree": 0}, "on_each_pair's_order": {"agree": 0, "disagree": 0, "too_close_to_tell": 3}, "mean_difference": -3.87, "mean_absolute_difference_as_percent_of_the_mean_size": 14.1, "mean_absolute_difference_in_changes_between_members_as_percent_of_their_mean_size": null}}}, {"quantity": "the path's highest free energy above the separate reactants at 25 °C, in kJ/mol", "methods_and_checks": ["Each cluster is a free molecule, whose name gives the bond that breaks after a dash, or as atoms 1 and 2 of its SMILES, and one step's rate isn't a film's etch rate. The functionals' values are def2-TZVPD single points by PySCF 2.15.1, in SMD water unless another continuum is named, on B3LYP-D4's structures, which a learned potential proposed, and with B3LYP-D4's vibrations. Any CCSD(T) is Psi4 1.11's DLPNO, with MP2's correction to the basis limit and ωB97M-V's solvation. The separate reactants are the cluster alone, and the etchant with its waters, each at 1 mol/L but for water, which is pure. Every method's barrier is along the path whose top is the lowest found by ωB97M-V, though it may start from a minimum beside that path, and every method's highest free energy is on that same path, which needn't be the lowest by the other methods. These calculations missed their check against measurements. ωB97M-V's barriers are 13 kJ/mol (17%) off on average for molecules in water, and order 49 of 53 clearly different pairs rightly, but its differences are about as far off as the measured ones are large. Against films' etch rates it's 27 kJ/mol (30%) off for Si, Ge and their compounds, and 44 (54%) too low for metals' oxides. It orders only 24 of 35 clear pairs of films rightly, and wrongly makes nitride faster than silica in dilute HF, and Ge slower than Si in H₂O₂.", "The etchant's parts start together, and the cost of bringing them together from a dilute bath is left out."], "members": [{"member": "Si(NHSiH₃)₂(OH)–NHSiH₃", "ωB97M-V": 28.3, "PBE0-D3(BJ)": 35.9, "r²SCAN-D4": 30.6, "LC-ωPBE-D3(BJ)": 32.8, "ωB97M-V in C-PCM": 26.5}, {"member": "Si(NHSiH₃)(OSiH₃)(OH)–NHSiH₃", "ωB97M-V": 26.6, "PBE0-D3(BJ)": 34.0, "r²SCAN-D4": 29.4, "LC-ωPBE-D3(BJ)": 32.6, "ωB97M-V in C-PCM": 21.1}, {"member": "Si(OSiH₃)₂(OH)–NHSiH₃", "ωB97M-V": 27.4, "PBE0-D3(BJ)": 35.0, "r²SCAN-D4": 29.6, "LC-ωPBE-D3(BJ)": 32.1, "ωB97M-V in C-PCM": 23.1}], "agreement": {"margin": 4.0, "all methods": {"on_each_member's_sign": {"agree": 3, "disagree": 0}, "on_each_pair's_order": {"agree": 0, "disagree": 0, "too_close_to_tell": 3}}, "PBE0-D3(BJ) against ωB97M-V": {"on_each_member's_sign": {"agree": 3, "disagree": 0}, "on_each_pair's_order": {"agree": 0, "disagree": 0, "too_close_to_tell": 3}, "mean_difference": 7.53, "mean_absolute_difference_as_percent_of_the_mean_size": 27.5, "mean_absolute_difference_in_changes_between_members_as_percent_of_their_mean_size": null}, "r²SCAN-D4 against ωB97M-V": {"on_each_member's_sign": {"agree": 3, "disagree": 0}, "on_each_pair's_order": {"agree": 0, "disagree": 0, "too_close_to_tell": 3}, "mean_difference": 2.43, "mean_absolute_difference_as_percent_of_the_mean_size": 8.9, "mean_absolute_difference_in_changes_between_members_as_percent_of_their_mean_size": null}, "LC-ωPBE-D3(BJ) against ωB97M-V": {"on_each_member's_sign": {"agree": 3, "disagree": 0}, "on_each_pair's_order": {"agree": 0, "disagree": 0, "too_close_to_tell": 3}, "mean_difference": 5.07, "mean_absolute_difference_as_percent_of_the_mean_size": 18.5, "mean_absolute_difference_in_changes_between_members_as_percent_of_their_mean_size": null}, "ωB97M-V in C-PCM against ωB97M-V": {"on_each_member's_sign": {"agree": 3, "disagree": 0}, "on_each_pair's_order": {"agree": 0, "disagree": 0, "too_close_to_tell": 3}, "mean_difference": -3.87, "mean_absolute_difference_as_percent_of_the_mean_size": 14.1, "mean_absolute_difference_in_changes_between_members_as_percent_of_their_mean_size": null}}}]}